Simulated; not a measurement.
{"property": "nucleation of a metal on a surface: a small cluster, flat against heaped", "metal": "Al", "atoms": 3, "substrate": "monolayer WSe₂", "series": ["Al clusters on monolayer WSe₂, by the number of atoms", "Clusters of 3 atoms on monolayer WSe₂, by the metal", "Clusters of 3 Al atoms, by the substrate"], "slab": "It's one free-standing layer. Its cell has 48 atoms.", "method": "Plane-wave PAW DFT, with a dipole correction, a 2×2 k-mesh and 0.03 eV of Gaussian smearing, from which the energies are extrapolated to none. r²SCAN+rVV10 (cutoff 450 eV) chose the structures. PBEsol (420 eV) and rev-vdW-DF2 (420 eV) relaxed those again wherever they give a value, with no wider search. Each of these has its own lattice constant. In the DFT code each final energy had a search for lower electronic states with collinear spins, which doesn't try every magnetic order. There is no spin–orbit, zero-point or thermal term, and no vibrations were calculated. The free atom is in each method's lowest state, which needn't be the real atom's.", "search": "The learned potentials PET-MAD-S v1.6.0 and PET-OMat-S v1.0.0 (with D3) and a third one relaxed 370 random, grown and altered starts, and any that split or came within 4.3 Å of its periodic image was dropped. r²SCAN+rVV10 at 450 eV on a 1×1 k-mesh shifted off Γ began to relax 17 of their low structures, and went on with 8, of which 3 had the full settings. A potential also chose some of the relaxations' steps, but every structure here ends on DFT's own forces (at most 0.06 eV/Å, or 0.08 in the other relaxed methods).", "definitions": "A cluster is heaped if an atom sits on top of others, or stands over 1.2 Å above one and clearly further from the slab, so an upright one counts. Any other is called flat, and can be tilted, puckered or even three-dimensional. Either may be a saddle. One under which a bond of the slab has parted counts apart, as reacted. Reactions, alloying and defects weren't searched for. But for their difference, the energies are of the lower of flat and heaped, and a positive binding is a gain.", "known_errors": "This method missed our own marks against measurements. In r²SCAN+rVV10, dimers' binding on metals had a median error of 47% (0.09 eV; always guessing the measured median gives 34%), too strong in 6 of 14, with the right sign in 10 of 11 changes over 0.1 eV. Lone atoms' binding, nearly all on metals, had a median error of 26% (0.53 eV; always guessing the measured median gives 15%), too strong in 21 of 26, with the right sign in 48 of 62 changes over 0.1 eV. Whether the flat cluster of six is the lower gave the observed wetting in 50 of 59 pairs, and wrongly said 'wets' in 9 and 'does not wet' in 0, while guessing that metals alone are wetted gets 50. No nitride, silica or passivated face was among these. A search of twice the effort from another seed, on 25 random pairs of this sort, ended over 0.1 eV lower for 8 of 129 structures and as much higher for 1 (by at most 1.2 eV, or 11% of that one's binding against free atoms). It found 6 forms that the first hadn't, and missed 3. With a denser mesh (and a metal one layer thicker) or a wider sheet, the binding per atom of 12 clusters of four against free atoms moved by at most 0.09 eV (2%). Heaped less flat moved by at most 0.11 eV (10% of its mean size), but for one case whose new search missed the lowest heap, by 2.0 eV.", "doubts": ["Some of these results are doubtful; see the notes after them."], "energies_eV": {"heaped less flat, for the whole cluster (positive if flat is lower)": {"r²SCAN+rVV10": 0.16, "PBEsol": 0.15, "rev-vdW-DF2": 0.22}, "binding per atom, against lone adatoms": {"r²SCAN+rVV10": 0.72, "PBEsol": 0.59, "rev-vdW-DF2": 0.55}, "binding of the last atom, against a lone adatom": {"r²SCAN+rVV10": 1.35, "PBEsol": 1.21, "rev-vdW-DF2": 1.06}, "energy per atom over the bulk metal": {"r²SCAN+rVV10": 2.01, "PBEsol": 1.97, "rev-vdW-DF2": 1.72}, "binding per atom, against free atoms": {"r²SCAN+rVV10": 1.73, "PBEsol": 1.84, "rev-vdW-DF2": 1.62}}, "agreement_on_the_sign": {"heaped less flat, for the whole cluster (positive if flat is lower)": "all 3 methods agree", "binding per atom, against lone adatoms": "all 3 methods agree"}, "structures_in_r²SCAN+rVV10": {"surface_cell_ang": [[13.2, 0.0], [6.6, 11.43]], "flat": {"shape": "planar", "raised_atoms": 0, "distances_between_neighbours_ang": [2.63, 2.64, 2.76], "each_atom's_nearest_in_the_slab_ang": ["Se 2.61", "Se 2.63", "Se 2.61"], "heights_over_the_clean_slab's_highest_atom_but_H_ang": [2.57, 2.5, 2.58], "largest_move_of_a_slab_atom_but_H_ang": 0.04, "bader_charge_e": 0.83, "atoms'_Hirshfeld_moments_muB": [0.1, 0.5, 0.1], "moment_of_the_cell_muB": 1.0, "highest_filled_and_lowest_empty_level_on_the_mesh_from_the_vacuum_eV": [-4.31, -3.9], "binding_within_the_cluster_lifted_off_and_frozen_eV": 4.08, "binding_of_that_frozen_cluster_to_the_slab_eV": 1.1, "distance_to_its_periodic_image_ang": 10.4, "atoms_from_its_middle_ang": ["Al 1.35 -0.81 0.02", "Al -1.29 -0.76 -0.05", "Al -0.06 1.57 0.03"], "nearest_slab_atoms_ang": ["Se 1.34 -1.13 -2.56", "Se -0.31 1.72 -2.56", "Se -1.93 -1.12 -2.57"]}, "heaped": {"shape": "planar", "raised_atoms": 1, "distances_between_neighbours_ang": [2.51, 2.55, 2.66], "each_atom's_nearest_in_the_slab_ang": ["Se 2.61", "Se 4.97", "Se 2.60"], "heights_over_the_clean_slab's_highest_atom_but_H_ang": [2.53, 4.7, 2.56], "largest_move_of_a_slab_atom_but_H_ang": 0.05, "bader_charge_e": 0.57, "atoms'_Hirshfeld_moments_muB": [0.4, -0.1, 0.4], "moment_of_the_cell_muB": 1.0, "highest_filled_and_lowest_empty_level_on_the_mesh_from_the_vacuum_eV": [-4.41, -3.76], "binding_within_the_cluster_lifted_off_and_frozen_eV": 4.17, "binding_of_that_frozen_cluster_to_the_slab_eV": 0.85, "distance_to_its_periodic_image_ang": 10.6, "atoms_from_its_middle_ang": ["Al 1.30 -0.12 -0.73", "Al 0.04 -0.05 1.44", "Al -1.34 0.17 -0.71"], "nearest_slab_atoms_ang": ["Se -1.49 0.00 -3.29", "Se 1.78 0.00 -3.29"]}}, "lone_adatom": {"binding_against_the_free_atom_eV": {"r²SCAN+rVV10": 1.0, "PBEsol": 1.24, "rev-vdW-DF2": 1.07}, "in_r²SCAN+rVV10": {"each_atom's_nearest_in_the_slab_ang": ["Se 2.66, Se 2.68, Se 3.05"], "heights_over_the_clean_slab's_highest_atom_but_H_ang": [2.01], "largest_move_of_a_slab_atom_but_H_ang": 0.05, "bader_charge_e": 0.71, "atoms'_Hirshfeld_moments_muB": [0.2], "moment_of_the_cell_muB": 1.0, "highest_filled_and_lowest_empty_level_on_the_mesh_from_the_vacuum_eV": [-3.65, -3.43]}}, "free_atom's_unpaired_electrons": {"r²SCAN+rVV10": 1.0, "PBEsol": 1.0, "rev-vdW-DF2": 1.0, "HSE06+D3(BJ)": 1.0}, "bulk_metal_cohesive_energy_eV": {"r²SCAN+rVV10": 3.74, "PBEsol": 3.81, "rev-vdW-DF2": 3.35}, "clean_slab_in_r²SCAN+rVV10": {"band_edges_from_the_vacuum_on_a_3x3_mesh_through_Gamma_eV": [-5.35, -3.64]}, "other_runs": "Those of the lone adatom, the clean slab and the other references are in this pair's record of two atoms, and each smaller cluster's in its own.", "notes_on_the_results": {"doubts": ["The program questioned the state or energy of the lone adatom in r²SCAN+rVV10 (unconfirmed_state), the lone adatom in HSE06+D3(BJ) (dispersion_reference_change, unconfirmed_state) and the flat cluster of 2 in HSE06+D3(BJ) (dispersion_reference_change)."]}, "run_times": ["relaxations with a learned potential, and not DFT, 4 runs (51 atoms): 1 to 11 s each on one shared H100.", "search for a cluster's structures on the learned potential PET-MAD-S v1.6.0 (51 atoms): 145 s on 8 vCPUs (Intel Xeon).", "search for a cluster's structures on the learned potential PET-OMat-S v1.0.0 (51 atoms): 258 s on 8 vCPUs (AMD EPYC).", "r²SCAN+rVV10 points of a first look at a cluster, in the DFT code, 7 runs (51 atoms): 109 to 327 s each on 8 vCPUs (AMD EPYC, Intel Xeon).", "r²SCAN+rVV10 points of a first look at a cluster (first steps chosen on PET-MAD-S v1.6.0, corrected to them), in the DFT code, 4 runs (51 atoms): 110 to 503 s each on 8 vCPUs (AMD EPYC, Intel Xeon).", "r²SCAN+rVV10 points of a first look at a cluster (first steps chosen on PET-OMat-S v1.0.0, corrected to them), in the DFT code, 6 runs (51 atoms): 89 to 492 s each on 8 vCPUs (AMD EPYC, Intel Xeon).", "r²SCAN+rVV10 points that relax a cluster, in the DFT code, 6 runs (51 atoms): 77 to 573 s each on 8 vCPUs (AMD EPYC, Intel Xeon).", "r²SCAN+rVV10 points that relax a cluster (first steps chosen on PET-OMat-S v1.0.0, corrected to them), in the DFT code, 2 runs (51 atoms): 258 to 791 s each on 8 vCPUs (AMD EPYC, Intel Xeon).", "r²SCAN+rVV10 points that relax a cluster, with the search for lower states, in the DFT code, 3 runs (51 atoms): 342 to 349 s each on 16 vCPUs (AMD EPYC).", "PBEsol points that relax a cluster, with the search for lower states, in the DFT code, 2 runs (51 atoms): 251 to 499 s each on 16 vCPUs (AMD EPYC, Intel Xeon).", "rev-vdW-DF2 points that relax a cluster, with the search for lower states, in the DFT code, 2 runs (51 atoms): 170 to 236 s each on 16 vCPUs (AMD EPYC).", "r²SCAN+rVV10 single points of a cluster lifted off its slab, with the search for lower states, in the DFT code, 2 runs (3 atoms): 65 to 311 s each on 8 vCPUs (AMD EPYC, Intel Xeon)."]}